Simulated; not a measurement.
{"subject": "Diffusion of the O vacancy, at charge +2, along the (01-12) twin boundary of Al2O3 (corundum)", "series": ["Vacancies, alone or with a guest, diffusing along the (01-12) twin boundary of Al2O3 (corundum), in which the moving element or its charge changes", "Diffusion of the O vacancy, at charge +2, along grain boundaries of Al2O3 (corundum), in which the boundary changes"], "method": "Plane-wave PAW r²SCAN, at a cutoff of 540 eV, with no spin–orbit coupling, zero-point energy, tunnelling or entropy. The periodic cell has 400 sites and one defect, 10.3 Å from its images. Its size is fixed, as are the atoms at its second boundary, 17.4 Å away. The perfect crystal's cell has 270 sites, and meshes that are about as dense. A learned potential proposed the defect's forms and the hops between them, some of several atoms at once, within about 4.5 Å of the boundary. An optimiser of ours then relaxed on r²SCAN's forces the forms that might be lowest, and the forms and saddles of the lowest routes, aiming at 0.03 eV/Å, on 2 k-points and with a Gaussian smearing of 0.01 eV. Those runs had no spin. Each relaxed hop was traced from end to end, in steps that move no atom by more than about 0.7 Å, so a short one may have no points but its ends and its top. No frequencies were calculated. Each energy is a single point on 2 k-points, with a search for lower electronic states, extrapolated from a smearing of 0.01 eV. In the hybrids that search is the program's lighter one. The other methods are such single points on r²SCAN's deciding structures, on 2 k-points, scaled to their own volume of Al2O3: HSE06 (510 eV, lengths × 0.9986), DD-PBE0 (510 eV, lengths × 0.9956) and PBEsol (510 eV, lengths × 1.0026). Lengths, charges and moments are r²SCAN's. DD-PBE0 is a dielectric-dependent hybrid, whose share of exact exchange, 0.322, is one over r²SCAN's electronic permittivity of the host. The cell's charge is fixed, on a uniform background, with no correction for its images. Levels are means over the k-points, counted from the perfect crystal's valence edge. One with little share near the defect is the host's. The cell's charge bends the bands, and so shifts them by tenths of an eV or more. A route is a chain of hops that carries the defect on without end, at least partly along the named direction, and its migration barrier is its highest point over that defect's lowest form. Of the host's atoms only O was sent from site to site, so forms and routes with antisites weren't sought, though any that turned up count. They could raise or lower the barrier. The clean boundary has the crystal's composition, and a strongly bound defect may mean that a real one doesn't. Each migration barrier counts from the lowest state in its own cell, so where the boundary binds the mover it can have a higher one than the crystal and still carry more.", "known_errors": "In random cases with a gap, a second search, twice as hard and on another potential, changed the easiest direction's value by 0.14 eV on average (10% of the mean value), and by over 0.1 eV in 2 of 12, and the other direction's by 0.05 eV on average (3% of the mean value), and by over 0.1 eV in 1 of 10. In tests, mostly of metals' grain boundaries, a new search in a cell of about twice the area changed the easiest direction's value by 0.15 eV on average (8% of the mean value), and by over 0.1 eV in 7 of 12, and the other direction's by 0.13 eV on average (6% of the mean value), and by over 0.1 eV in 3 of 11. One ordered boundary or interface at 0 K isn't a real one, which is more disordered and has many routes.", "lab_check": "This sort missed its lab check, of migration barriers in oxides. The mean error of r²SCAN was 2.69 eV for 6 measured activation energies, none in HfO₂ (75% of their size, with all of ours too low). Differences between movers in one oxide were off by 2.33 eV, or 166% of their measured size. A measured one can include the cost of forming the defect, which a migration barrier doesn't.", "clean_boundary": {"method": "r²SCAN", "crystal": "corundum", "disorientation_deg": 86.01, "energy_J_m2": 0.719, "excess_volume_A": -0.01, "work_of_separation_J_m2": 3.14, "roomiest_hole_radius_A": 1.93, "roomiest_hole_radius_in_the_bulk_A": 1.93, "repeat_in_coincidence_cells": 1, "found_by": "A search of 1,008 trials on interatomic potentials, ranked by the learned PET-MAD, varied the grains' slide, the boundary's number of atoms and its repeat, at the crystal's composition. r²SCAN relaxed the lowest candidates, and this is the lowest of those that ended soundly, or the simplest that ties with it."}, "gap_of_the_perfect_crystal_eV": {"r²SCAN": 7.15, "HSE06": 8.17, "DD-PBE0": 9.82, "PBEsol": 6.04}, "in_the_perfect_crystal": [{"defect": "the O vacancy", "searched": {"PET-MAD": {"starts": 5, "forms": 2, "paths": 25}, "r²SCAN": {"forms": 1, "paths": 1, "further_tops_looked_at": 1}}, "forms": [{"form": "A", "emptiest_O_site_before_it_was_emptied": {"neighbours_A": {"Al": [1.86, 1.86, 1.97, 1.97]}, "next_atom_beyond_those_A": 2.53, "Voronoi_volume_A3": 9.4}, "nearest_atom_to_that_site_now_A": 2.15, "levels": {"r²SCAN": {"highest_filled": {"eV": -0.07, "share_near_the_defect": 0.01}, "lowest_empty": {"eV": 4.07, "share_near_the_defect": 0.93}}, "HSE06": {"highest_filled": {"eV": -0.08, "share_near_the_defect": 0.01}, "lowest_empty": {"eV": 5.11, "share_near_the_defect": 0.93}}}, "over_the_lowest_form_eV": {"r²SCAN": 0.0}}], "main_hops": [{"hop": 1, "between_forms": ["A", "A"], "atoms_that_move_A": [["O", 2.5]], "O_at_the_top": {"neighbours_A": {"Al": [1.67, 1.67]}, "next_atom_beyond_those_A": 2.42, "Voronoi_volume_A3": 12.2, "Bader_charge_e": -1.69}, "levels": {"r²SCAN": {"highest_filled": {"eV": 0.91, "share_near_the_defect": 0.91}, "lowest_empty": {"eV": 5.51, "share_near_the_defect": 0.91}}, "HSE06": {"highest_filled": {"eV": 0.83, "share_near_the_defect": 0.9}, "lowest_empty": {"eV": 6.51, "share_near_the_defect": 0.91}}}, "top_over_its_two_ends_eV": {"r²SCAN": [1.88, 1.88]}, "top_over_the_lowest_form_eV": {"r²SCAN": 1.88}}], "lowest_route_in_any_direction": {"hops_in_a_repeat": 2, "repeat_A": 5.13, "highest_hop": 1, "migration_barrier_eV": {"r²SCAN": 1.88, "HSE06": 1.86, "DD-PBE0": 1.91, "PBEsol": 1.85}}}], "at_the_boundary": [{"defect": "the O vacancy", "searched": {"PET-MAD": {"starts": 24, "forms": 7, "paths": 151}, "r²SCAN": {"forms": 4, "paths": 4, "further_tops_looked_at": 2}}, "forms": [{"form": "A", "emptiest_O_site_before_it_was_emptied": {"height_A": 1.75, "neighbours_A": {"Al": [1.85, 1.88, 1.95, 1.97]}, "next_atom_beyond_those_A": 2.49, "Voronoi_volume_A3": 9.1}, "nearest_atom_to_that_site_now_A": 2.1, "levels": {"r²SCAN": {"highest_filled": {"eV": 0.31, "share_near_the_defect": 0.0}, "lowest_empty": {"eV": 3.79, "share_near_the_defect": 0.92}}, "HSE06": {"highest_filled": {"eV": 0.29, "share_near_the_defect": 0.0}, "lowest_empty": {"eV": 4.82, "share_near_the_defect": 0.92}}}, "over_the_lowest_form_eV": {"r²SCAN": 0.0}}, {"form": "B", "emptiest_O_site_before_it_was_emptied": {"height_A": 0.65, "neighbours_A": {"Al": [1.86, 1.9, 1.95, 2.08]}, "next_atom_beyond_those_A": 2.53, "Voronoi_volume_A3": 9.3}, "nearest_atom_to_that_site_now_A": 2.11, "levels": {"r²SCAN": {"highest_filled": {"eV": 0.32, "share_near_the_defect": 0.0}, "lowest_empty": {"eV": 3.74, "share_near_the_defect": 0.91}}, "HSE06": {"highest_filled": {"eV": 0.3, "share_near_the_defect": 0.0}, "lowest_empty": {"eV": 4.76, "share_near_the_defect": 0.91}}}, "over_the_lowest_form_eV": {"r²SCAN": 0.03}}, {"form": "C", "emptiest_O_site_before_it_was_emptied": {"height_A": 2.79, "neighbours_A": {"Al": [1.85, 1.86, 1.95, 2.0]}, "next_atom_beyond_those_A": 2.49, "Voronoi_volume_A3": 9.4}, "nearest_atom_to_that_site_now_A": 2.13, "levels": {"r²SCAN": {"highest_filled": {"eV": 0.34, "share_near_the_defect": 0.0}, "lowest_empty": {"eV": 3.67, "share_near_the_defect": 0.92}}}, "over_the_lowest_form_eV": {"r²SCAN": 0.31}}, {"form": "D", "emptiest_O_site_before_it_was_emptied": {"height_A": 4.15, "neighbours_A": {"Al": [1.86, 1.86, 1.97, 1.97]}, "next_atom_beyond_those_A": 2.52, "Voronoi_volume_A3": 9.4}, "nearest_atom_to_that_site_now_A": 2.14, "levels": {"r²SCAN": {"highest_filled": {"eV": 0.4, "share_near_the_defect": 0.0}, "lowest_empty": {"eV": 3.54, "share_near_the_defect": 0.93}}}, "over_the_lowest_form_eV": {"r²SCAN": 0.48}}], "main_hops": [{"hop": 1, "between_forms": ["B", "A"], "atoms_that_move_A": [["O", 2.15]], "O_at_the_top": {"height_A": 0.73, "neighbours_A": {"Al": [1.8, 1.92]}, "next_atom_beyond_those_A": 2.28, "Voronoi_volume_A3": 11.4, "Bader_charge_e": -1.71}, "levels": {"r²SCAN": {"highest_filled": {"eV": 0.3, "share_near_the_defect": 0.0}, "lowest_empty": {"eV": 4.73, "share_near_the_defect": 0.9}}}, "top_over_its_two_ends_eV": {"r²SCAN": [0.75, 0.79]}, "top_over_the_lowest_form_eV": {"r²SCAN": 0.79}}, {"hop": 2, "between_forms": ["B", "B"], "atoms_that_move_A": [["O", 2.54]], "O_at_the_top": {"height_A": 0.5, "neighbours_A": {"Al": [1.79, 1.93, 2.1]}, "next_atom_beyond_those_A": 2.44, "Voronoi_volume_A3": 10.7, "Bader_charge_e": -1.71}, "levels": {"r²SCAN": {"highest_filled": {"eV": 0.31, "share_near_the_defect": 0.0}, "lowest_empty": {"eV": 4.47, "share_near_the_defect": 0.9}}, "HSE06": {"highest_filled": {"eV": 0.29, "share_near_the_defect": 0.0}, "lowest_empty": {"eV": 5.47, "share_near_the_defect": 0.9}}}, "top_over_its_two_ends_eV": {"r²SCAN": [1.07, 1.07]}, "top_over_the_lowest_form_eV": {"r²SCAN": 1.1}}, {"hop": 3, "between_forms": ["B", "A"], "atoms_that_move_A": [["O", 2.28]], "O_at_the_top": {"height_A": 0.92, "neighbours_A": {"Al": [1.77, 1.92]}, "next_atom_beyond_those_A": 2.39, "Voronoi_volume_A3": 10.9, "Bader_charge_e": -1.71}, "levels": {"r²SCAN": {"highest_filled": {"eV": 0.31, "share_near_the_defect": 0.0}, "lowest_empty": {"eV": 4.78, "share_near_the_defect": 0.88}}, "HSE06": {"highest_filled": {"eV": 0.29, "share_near_the_defect": 0.0}, "lowest_empty": {"eV": 5.76, "share_near_the_defect": 0.88}}}, "top_over_its_two_ends_eV": {"r²SCAN": [1.19, 1.23]}, "top_over_the_lowest_form_eV": {"r²SCAN": 1.23}}], "lowest_route_along_[2-1-10]": {"hops_in_a_repeat": 6, "repeat_A": {"[2-1-10]": 4.76, "[01-1-1]": 10.26}, "highest_hop": 3, "migration_barrier_eV": {"r²SCAN": 1.23, "HSE06": 1.21, "DD-PBE0": 1.24, "PBEsol": 1.15}}, "lowest_route_along_[01-1-1]": {"hops_in_a_repeat": 2, "repeat_A": {"[2-1-10]": 0.0, "[01-1-1]": 5.13}, "highest_hop": 2, "migration_barrier_eV": {"r²SCAN": 1.1, "HSE06": 1.1, "DD-PBE0": 1.12, "PBEsol": 1.09}}}], "result": {"in the perfect crystal": {"migration_barrier_eV": {"r²SCAN": 1.88, "HSE06": 1.86, "DD-PBE0": 1.91, "PBEsol": 1.85}}, "along [2-1-10]": {"migration_barrier_eV": {"r²SCAN": 1.23, "HSE06": 1.21, "DD-PBE0": 1.24, "PBEsol": 1.15}}, "along [01-1-1]": {"migration_barrier_eV": {"r²SCAN": 1.1, "HSE06": 1.1, "DD-PBE0": 1.12, "PBEsol": 1.09}}, "easiest_direction_less_the_perfect_crystal_eV": {"r²SCAN": -0.78, "HSE06": -0.77, "DD-PBE0": -0.78, "PBEsol": -0.76}, "agreement": "The methods agree on the sign. In r²SCAN, HSE06, DD-PBE0 and PBEsol the migration barrier is lower along the boundary. They span 0.02 eV, or 3% of the largest. A charged cell gives no segregation energy, so this doesn't say whether the boundary carries more or less than the crystal. A barrier can be higher only because the defect is bound.", "log10_rates": {"about": "The common logarithm of (kT/h) exp(−E/kT), per second, with that migration barrier as E. The prefactor is assumed, and entropies and correlation are left out, so it may be off by a few powers of ten. It's for a defect that is already there.", "at_400_C": {"easiest direction": {"r²SCAN": 4.9, "HSE06": 4.9, "DD-PBE0": 4.8, "PBEsol": 5.0, "spread": 0.2}, "perfect crystal": {"r²SCAN": -0.9, "HSE06": -0.8, "DD-PBE0": -1.2, "PBEsol": -0.7, "spread": 0.5}}, "at_1000_C": {"easiest direction": {"r²SCAN": 9.1, "HSE06": 9.1, "DD-PBE0": 9.0, "PBEsol": 9.1, "spread": 0.1}, "perfect crystal": {"r²SCAN": 6.0, "HSE06": 6.1, "DD-PBE0": 5.9, "PBEsol": 6.1, "spread": 0.2}}}}, "structures": {"of": "the O vacancy, at the boundary, relaxed in r²SCAN", "cell_A": [[9.519, 5.1299, 0.0], [0.0, 10.2597, 0.0], [0.0, 0.0, 34.7817]], "boundary_at_z_A": 17.39, "symbols": "Al Al Al Al Al Al Al Al Al Al Al Al Al Al Al Al O O O O O O O O O O O O O O O O O O O O O O O O O O O O O O O O Al Al Al Al Al Al Al Al Al Al Al Al Al Al Al Al Al Al Al Al Al Al Al Al Al Al Al Al Al Al Al Al Al Al Al Al Al Al Al Al Al Al Al Al Al Al Al Al Al Al Al Al Al Al Al Al Al Al Al Al Al Al Al Al Al Al Al Al Al Al Al Al Al Al Al Al Al Al Al Al Al Al Al Al Al Al Al Al Al Al Al Al Al Al Al Al Al Al Al Al Al Al Al Al Al Al Al Al Al Al Al Al Al Al Al Al Al Al Al Al Al Al Al Al Al Al Al Al Al Al Al Al Al Al Al Al Al Al Al Al Al Al Al Al O O O O O O O O O O O O O O O O O O O O O O O O O O O O O O O O O O O O O O O O O O O O O O O O O O O O O O O O O O O O O O O O O O O O O O O O O O O O O O O O O O O O O O O O O O O O O O O O O O O O O O O O O O O O O O O O O O O O O O O O O O O O O O O O O O O O O O O O O O O O O O O O O O O O O O O O O O O O O O O O O O O O O O O O O O O O O O O O O O O O O O O O O O O O O O O O O O O O O O O O O O O O O O O", "lowest_form_A": [[3.55, 3.13, 1.0], [1.21, 0.56, 1.0], [3.59, 0.56, 33.78], [1.17, 3.13, 33.78], [3.55, 8.26, 1.0], [1.21, 5.69, 1.0], [3.59, 5.69, 33.78], [1.17, 8.26, 33.78], [8.31, 8.26, 1.0], [5.97, 5.69, 1.0], [8.35, 5.69, 33.78], [5.93, 8.26, 33.78], [8.31, 13.39, 1.0], [5.97, 10.82, 1.0], [8.35, 10.82, 33.78], [5.93, 13.39, 33.78], [0.5, 3.77, 0.65], [4.26, 1.21, 0.65], [2.63, 4.59, 1.75], [2.13, 2.02, 1.75], [4.51, 2.02, 33.03], [0.25, 4.59, 33.03], [2.88, 3.77, 34.13], [1.88, 1.21, 34.13], [0.5, 8.9, 0.65], [4.26, 6.34, 0.65], [2.63, 9.72, 1.75], [2.13, 7.15, 1.75], [4.51, 7.15, 33.03], [0.25, 9.72, 33.03], [2.88, 8.9, 34.13], [1.88, 6.34, 34.13], [5.26, 8.9, 0.65], [9.02, 6.34, 0.65], [7.39, 9.72, 1.75], [6.89, 7.15, 1.75], [9.27, 7.15, 33.03], [5.01, 9.72, 33.03], [7.64, 8.9, 34.13], [6.64, 6.34, 34.13], [5.26, 14.03, 0.65], [9.02, 11.47, 0.65], [7.39, 14.85, 1.75], [6.89, 12.28, 1.75], [9.27, 12.28, 33.03], [5.01, 14.85, 33.03], [7.64, 14.03, 34.13], [6.64, 11.47, 34.13], [1.18, 3.45, 2.44], [3.57, 0.88, 2.44], [1.19, 0.2, 4.49], [3.57, 2.76, 4.49], [1.19, 3.09, 5.91], [3.57, 0.52, 5.91], [1.19, 4.97, 7.97], [3.57, 2.41, 7.97], [3.57, 0.17, 9.39], [1.19, 2.73, 9.39], [3.58, 2.05, 11.44], [1.19, 4.6, 11.44], [3.58, 4.95, 12.87], [1.18, 2.38, 12.89], [3.7, 1.8, 14.9], [1.18, 4.3, 14.89], [1.08, 2.28, 16.53], [3.57, 4.58, 16.4], [1.19, 4.61, 18.45], [3.58, 1.99, 18.38], [1.17, 1.68, 19.89], [3.57, 4.23, 19.85], [1.2, 4.94, 21.91], [3.57, 2.37, 21.9], [1.19, 2.04, 23.34], [3.57, 4.6, 23.33], [3.57, 2.73, 25.39], [1.19, 0.16, 25.39], [1.19, 2.4, 26.81], [3.57, 4.97, 26.81], [3.57, 3.08, 28.87], [1.19, 0.52, 28.87], [3.57, 0.19, 30.29], [1.19, 2.76, 30.29], [3.57, 3.45, 32.33], [1.19, 0.88, 32.33], [1.18, 8.58, 2.44], [3.57, 6.01, 2.44], [1.19, 5.32, 4.49], [3.57, 7.89, 4.49], [1.19, 8.22, 5.91], [3.57, 5.65, 5.91], [1.19, 10.1, 7.97], [3.57, 7.54, 7.97], [3.57, 5.3, 9.39], [1.19, 7.86, 9.38], [3.58, 7.18, 11.45], [1.18, 9.75, 11.44], [3.54, 10.07, 12.89], [1.2, 7.47, 12.82], [3.59, 6.82, 14.92], [1.05, 9.18, 14.86], [1.23, 7.07, 16.42], [3.69, 9.59, 16.47], [1.19, 9.72, 18.38], [3.6, 7.11, 18.43], [1.2, 6.84, 19.87], [3.58, 9.38, 19.86], [1.19, 10.06, 21.92], [3.58, 7.5, 21.92], [1.19, 7.18, 23.33], [3.58, 9.74, 23.33], [3.57, 7.86, 25.39], [1.19, 5.29, 25.39], [1.19, 7.53, 26.81], [3.57, 10.1, 26.81], [3.57, 8.22, 28.87], [1.19, 5.65, 28.87], [3.57, 5.32, 30.29], [1.19, 7.89, 30.29], [3.57, 8.57, 32.33], [1.19, 6.01, 32.33], [5.94, 8.58, 2.44], [8.33, 6.01, 2.44], [5.95, 5.32, 4.49], [8.33, 7.89, 4.49], [5.95, 8.22, 5.91], [8.33, 5.65, 5.91], [5.95, 10.1, 7.97], [8.33, 7.54, 7.97], [8.33, 5.3, 9.38], [5.95, 7.87, 9.39], [8.32, 7.19, 11.45], [5.93, 9.75, 11.46], [8.32, 10.07, 12.86], [5.95, 7.52, 12.87], [8.33, 6.83, 14.93], [5.96, 9.38, 14.93], [5.98, 7.14, 16.41], [8.29, 9.72, 16.4], [5.96, 9.69, 18.45], [8.33, 7.14, 18.42], [5.96, 6.81, 19.87], [8.34, 9.39, 19.86], [5.95, 10.07, 21.92], [8.33, 7.51, 21.92], [5.95, 7.17, 23.33], [8.33, 9.74, 23.34], [8.33, 7.86, 25.39], [5.95, 5.29, 25.39], [5.95, 7.53, 26.81], [8.33, 10.1, 26.81], [8.33, 8.22, 28.87], [5.95, 5.65, 28.87], [8.33, 5.32, 30.29], [5.95, 7.89, 30.29], [8.32, 8.57, 32.33], [5.95, 6.01, 32.33], [5.94, 13.71, 2.44], [8.33, 11.14, 2.44], [5.95, 10.46, 4.49], [8.33, 13.02, 4.49], [5.95, 13.35, 5.91], [8.33, 10.78, 5.91], [5.95, 15.23, 7.97], [8.33, 12.67, 7.97], [8.33, 10.43, 9.39], [5.95, 13.0, 9.38], [8.32, 12.31, 11.44], [5.95, 14.89, 11.44], [8.32, 15.22, 12.86], [5.97, 12.65, 12.85], [8.31, 11.94, 14.93], [5.97, 14.53, 14.92], [5.99, 12.29, 16.42], [8.3, 14.86, 16.41], [5.94, 14.82, 18.41], [8.35, 12.27, 18.41], [5.96, 11.95, 19.86], [8.34, 14.52, 19.85], [5.95, 15.19, 21.91], [8.33, 12.64, 21.91], [5.95, 12.31, 23.33], [8.33, 14.87, 23.33], [8.33, 12.99, 25.39], [5.95, 10.42, 25.39], [5.95, 12.66, 26.81], [8.33, 15.23, 26.81], [8.33, 13.34, 28.87], [5.95, 10.78, 28.87], [8.33, 10.45, 30.29], [5.95, 13.02, 30.29], [8.32, 13.7, 32.33], [5.95, 11.14, 32.33], [0.46, 0.1, 2.79], [4.3, 2.66, 2.79], [2.84, 0.97, 4.16], [1.92, 3.53, 4.16], [0.27, 1.64, 5.22], [4.49, 4.2, 5.22], [1.92, 4.88, 6.29], [2.84, 2.32, 6.29], [4.29, 0.61, 7.64], [0.46, 3.17, 7.64], [2.11, 1.28, 8.71], [2.65, 3.84, 8.71], [0.46, 4.52, 9.77], [4.3, 1.96, 9.77], [2.84, 0.26, 11.14], [1.92, 2.81, 11.13], [4.48, 3.48, 12.2], [0.27, 0.93, 12.19], [1.93, 4.17, 13.24], [2.8, 1.58, 13.33], [4.3, 5.03, 14.61], [0.49, 2.45, 14.66], [2.62, 3.07, 15.65], [4.21, 1.32, 16.69], [0.5, 4.01, 16.74], [1.9, 1.29, 17.84], [2.87, 3.91, 18.02], [0.29, 3.08, 19.1], [4.51, 0.53, 19.11], [2.83, 2.44, 20.13], [1.93, 5.03, 20.17], [0.45, 1.59, 21.55], [4.3, 4.15, 21.53], [2.65, 0.91, 22.58], [2.11, 3.48, 22.58], [4.3, 2.81, 23.66], [0.47, 0.24, 23.67], [1.93, 1.96, 25.01], [2.84, 4.52, 25.01], [4.49, 1.28, 26.08], [0.27, 3.84, 26.08], [2.84, 3.17, 27.15], [1.92, 0.6, 27.15], [0.46, 2.32, 28.5], [4.3, 4.88, 28.5], [2.11, 4.2, 29.57], [2.65, 1.64, 29.57], [4.3, 3.53, 30.63], [0.46, 0.96, 30.63], [1.92, 2.66, 31.99], [2.84, 0.1, 31.99], [0.46, 5.23, 2.79], [4.3, 7.79, 2.79], [2.84, 6.1, 4.16], [1.92, 8.66, 4.16], [0.27, 6.77, 5.22], [4.49, 9.33, 5.22], [1.92, 10.01, 6.29], [2.84, 7.45, 6.29], [4.3, 5.74, 7.64], [0.46, 8.3, 7.64], [2.11, 6.41, 8.71], [2.64, 8.98, 8.71], [0.45, 9.66, 9.77], [4.3, 7.09, 9.77], [2.84, 5.38, 11.12], [1.92, 7.95, 11.12], [4.48, 8.63, 12.21], [0.27, 6.04, 12.17], [1.9, 9.3, 13.28], [2.84, 6.73, 13.25], [4.17, 10.18, 14.69], [0.46, 7.52, 14.58], [2.15, 5.68, 15.63], [2.6, 8.3, 15.64], [4.26, 6.51, 16.73], [0.55, 9.18, 16.68], [1.89, 6.47, 18.05], [2.9, 9.03, 18.04], [0.27, 8.24, 19.1], [4.51, 5.65, 19.13], [2.85, 7.6, 20.17], [1.93, 10.18, 20.14], [0.46, 6.73, 21.54], [4.31, 9.29, 21.54], [2.65, 6.04, 22.59], [2.12, 8.61, 22.58], [4.3, 7.94, 23.66], [0.47, 5.38, 23.66], [1.92, 7.09, 25.01], [2.84, 9.65, 25.01], [4.49, 6.41, 26.08], [0.27, 8.97, 26.08], [2.84, 8.3, 27.15], [1.92, 5.74, 27.15], [0.46, 7.44, 28.5], [4.3, 10.01, 28.5], [2.11, 9.33, 29.57], [2.65, 6.77, 29.57], [4.3, 8.66, 30.63], [0.46, 6.1, 30.63], [1.92, 7.79, 31.99], [2.84, 5.23, 31.99], [5.22, 5.23, 2.79], [9.06, 7.79, 2.79], [7.6, 6.1, 4.16], [6.68, 8.66, 4.16], [5.03, 6.77, 5.22], [9.25, 9.33, 5.22], [6.68, 10.01, 6.29], [7.6, 7.45, 6.29], [9.06, 5.74, 7.64], [5.22, 8.31, 7.64], [6.87, 6.41, 8.71], [7.4, 8.98, 8.71], [5.21, 9.66, 9.78], [9.06, 7.09, 9.77], [7.6, 5.39, 11.11], [6.67, 7.95, 11.12], [9.25, 8.61, 12.21], [5.03, 6.06, 12.19], [6.66, 9.32, 13.25], [7.6, 6.74, 13.25], [9.04, 10.16, 14.6], [5.22, 7.62, 14.61], [6.9, 5.69, 15.64], [7.4, 8.26, 15.63], [8.99, 6.55, 16.75], [5.34, 9.02, 16.76], [6.64, 6.48, 18.05], [7.66, 9.06, 18.05], [5.02, 8.23, 19.15], [9.29, 5.68, 19.13], [7.62, 7.6, 20.17], [6.68, 10.16, 20.17], [5.22, 6.72, 21.54], [9.07, 9.29, 21.53], [7.41, 6.05, 22.59], [6.87, 8.61, 22.59], [9.06, 7.94, 23.67], [5.22, 5.37, 23.66], [6.68, 7.08, 25.01], [7.6, 9.65, 25.01], [9.25, 6.41, 26.08], [5.03, 8.97, 26.08], [7.6, 8.3, 27.15], [6.68, 5.74, 27.15], [5.22, 7.44, 28.5], [9.06, 10.01, 28.5], [6.87, 9.33, 29.57], [7.41, 6.77, 29.57], [9.06, 8.66, 30.63], [5.22, 6.1, 30.63], [6.68, 7.79, 31.99], [7.6, 5.23, 31.99], [5.22, 10.36, 2.79], [9.06, 12.92, 2.79], [7.6, 11.23, 4.16], [6.68, 13.79, 4.16], [5.03, 11.9, 5.22], [9.25, 14.46, 5.22], [6.68, 15.14, 6.29], [7.6, 12.58, 6.29], [9.06, 10.87, 7.64], [5.22, 13.43, 7.64], [6.87, 11.54, 8.7], [7.4, 14.11, 8.7], [5.21, 14.79, 9.77], [9.06, 12.22, 9.77], [7.59, 10.51, 11.12], [6.67, 13.08, 11.11], [9.25, 13.75, 12.19], [5.01, 11.19, 12.23], [6.69, 14.44, 13.23], [7.6, 11.87, 13.23], [9.08, 15.3, 14.6], [5.29, 12.75, 14.6], [6.88, 10.82, 15.64], [7.42, 13.39, 15.64], [9.02, 11.65, 16.74], [5.27, 14.17, 16.73], [6.64, 11.62, 18.04], [7.66, 14.2, 18.04], [5.0, 13.35, 19.12], [9.28, 10.8, 19.14], [7.61, 12.73, 20.16], [6.68, 15.29, 20.17], [5.22, 11.85, 21.53], [9.07, 14.42, 21.53], [7.41, 11.18, 22.58], [6.88, 13.74, 22.58], [9.06, 13.07, 23.66], [5.23, 10.51, 23.66], [6.68, 12.22, 25.01], [7.6, 14.78, 25.01], [9.25, 11.54, 26.08], [5.03, 14.1, 26.08], [7.6, 13.43, 27.15], [6.68, 10.86, 27.15], [5.22, 12.57, 28.5], [9.06, 15.14, 28.5], [6.87, 14.46, 29.57], [7.41, 11.9, 29.57], [9.06, 13.79, 30.63], [5.22, 11.22, 30.63], [6.68, 12.92, 31.99], [7.6, 10.36, 31.99]], "top_of_the_easiest_route_A": [[3.55, 3.13, 1.0], [1.21, 0.56, 1.0], [3.59, 0.56, 33.78], [1.17, 3.13, 33.78], [3.55, 8.26, 1.0], [1.21, 5.69, 1.0], [3.59, 5.69, 33.78], [1.17, 8.26, 33.78], [8.31, 8.26, 1.0], [5.97, 5.69, 1.0], [8.35, 5.69, 33.78], [5.93, 8.26, 33.78], [8.31, 13.39, 1.0], [5.97, 10.82, 1.0], [8.35, 10.82, 33.78], [5.93, 13.39, 33.78], [0.5, 3.77, 0.65], [4.26, 1.21, 0.65], [2.63, 4.59, 1.75], [2.13, 2.02, 1.75], [4.51, 2.02, 33.03], [0.25, 4.59, 33.03], [2.88, 3.77, 34.13], [1.88, 1.21, 34.13], [0.5, 8.9, 0.65], [4.26, 6.34, 0.65], [2.63, 9.72, 1.75], [2.13, 7.15, 1.75], [4.51, 7.15, 33.03], [0.25, 9.72, 33.03], [2.88, 8.9, 34.13], [1.88, 6.34, 34.13], [5.26, 8.9, 0.65], [9.02, 6.34, 0.65], [7.39, 9.72, 1.75], [6.89, 7.15, 1.75], [9.27, 7.15, 33.03], [5.01, 9.72, 33.03], [7.64, 8.9, 34.13], [6.64, 6.34, 34.13], [5.26, 14.03, 0.65], [9.02, 11.47, 0.65], [7.39, 14.85, 1.75], [6.89, 12.28, 1.75], [9.27, 12.28, 33.03], [5.01, 14.85, 33.03], [7.64, 14.03, 34.13], [6.64, 11.47, 34.13], [1.18, 3.44, 2.44], [3.58, 0.88, 2.44], [1.19, 0.18, 4.49], [3.57, 2.75, 4.49], [1.19, 3.07, 5.9], [3.57, 0.5, 5.9], [1.2, 4.94, 7.96], [3.57, 2.38, 7.96], [3.58, 0.13, 9.36], [1.19, 2.7, 9.37], [3.57, 2.01, 11.42], [1.21, 4.58, 11.42], [3.58, 4.9, 12.89], [1.18, 2.35, 12.84], [3.53, 1.62, 14.77], [1.17, 4.24, 14.92], [1.22, 2.01, 16.42], [3.54, 4.47, 16.4], [1.16, 4.6, 18.42], [3.51, 2.11, 18.67], [1.14, 1.72, 19.9], [3.56, 4.37, 19.92], [1.17, 4.98, 21.94], [3.55, 2.43, 21.98], [1.17, 2.09, 23.36], [3.56, 4.67, 23.36], [3.56, 2.77, 25.42], [1.18, 0.2, 25.41], [1.18, 2.43, 26.82], [3.57, 5.0, 26.82], [3.57, 3.11, 28.88], [1.19, 0.54, 28.88], [3.57, 0.21, 30.29], [1.19, 2.77, 30.29], [3.56, 3.45, 32.34], [1.19, 0.88, 32.34], [1.18, 8.57, 2.44], [3.58, 6.01, 2.44], [1.19, 5.31, 4.49], [3.57, 7.88, 4.49], [1.2, 8.2, 5.9], [3.57, 5.63, 5.9], [1.19, 10.07, 7.96], [3.57, 7.5, 7.96], [3.58, 5.26, 9.37], [1.2, 7.83, 9.37], [3.57, 7.12, 11.43], [1.18, 9.71, 11.44], [3.57, 9.99, 12.8], [1.21, 7.46, 12.86], [3.59, 6.78, 14.94], [1.16, 9.33, 14.9], [1.2, 7.1, 16.4], [3.38, 9.69, 16.38], [1.16, 9.7, 18.43], [3.58, 7.19, 18.39], [1.2, 6.85, 19.88], [3.55, 9.44, 19.88], [1.18, 10.11, 21.94], [3.57, 7.55, 21.92], [1.19, 7.22, 23.35], [3.56, 9.78, 23.35], [3.56, 7.89, 25.41], [1.18, 5.33, 25.41], [1.18, 7.56, 26.82], [3.57, 10.13, 26.82], [3.57, 8.24, 28.88], [1.19, 5.67, 28.88], [3.57, 5.34, 30.29], [1.19, 7.9, 30.29], [3.56, 8.58, 32.34], [1.19, 6.01, 32.34], [5.94, 8.57, 2.44], [8.34, 6.01, 2.44], [5.95, 5.31, 4.49], [8.33, 7.88, 4.49], [5.95, 8.2, 5.9], [8.33, 5.63, 5.9], [5.96, 10.07, 7.96], [8.33, 7.51, 7.96], [8.33, 5.26, 9.38], [5.95, 7.82, 9.37], [8.34, 7.13, 11.43], [5.98, 9.7, 11.41], [8.36, 10.04, 12.84], [5.96, 7.45, 12.83], [8.37, 6.78, 14.93], [5.98, 9.37, 14.76], [6.05, 6.92, 16.34], [8.31, 9.68, 16.41], [5.89, 9.97, 18.48], [8.34, 7.14, 18.4], [5.94, 6.88, 19.82], [8.29, 9.42, 19.86], [5.94, 10.12, 21.95], [8.31, 7.56, 21.92], [5.95, 7.22, 23.35], [8.32, 9.78, 23.35], [8.32, 7.89, 25.41], [5.94, 5.33, 25.41], [5.94, 7.56, 26.82], [8.32, 10.13, 26.82], [8.33, 8.24, 28.88], [5.95, 5.67, 28.88], [8.33, 5.34, 30.29], [5.95, 7.9, 30.29], [8.32, 8.58, 32.34], [5.95, 6.01, 32.34], [5.94, 13.7, 2.44], [8.34, 11.14, 2.44], [5.95, 10.44, 4.49], [8.33, 13.01, 4.49], [5.95, 13.33, 5.9], [8.33, 10.76, 5.9], [5.95, 15.2, 7.96], [8.34, 12.64, 7.96], [8.34, 10.4, 9.36], [5.95, 12.96, 9.37], [8.34, 12.28, 11.43], [5.95, 14.82, 11.44], [8.32, 15.15, 12.87], [5.96, 12.58, 12.85], [8.36, 11.9, 14.91], [5.94, 14.39, 14.95], [6.01, 12.1, 16.39], [8.32, 14.76, 16.39], [5.94, 14.83, 18.43], [8.36, 12.3, 18.42], [5.96, 12.06, 19.96], [8.32, 14.55, 19.88], [5.95, 15.26, 21.92], [8.34, 12.68, 21.95], [5.94, 12.36, 23.36], [8.32, 14.92, 23.35], [8.33, 13.02, 25.41], [5.94, 10.46, 25.41], [5.94, 12.7, 26.82], [8.32, 15.26, 26.82], [8.33, 13.36, 28.88], [5.95, 10.8, 28.88], [8.33, 10.47, 30.29], [5.95, 13.03, 30.29], [8.32, 13.71, 32.34], [5.95, 11.14, 32.34], [0.46, 0.09, 2.79], [4.3, 2.66, 2.79], [2.84, 0.95, 4.15], [1.92, 3.52, 4.15], [0.27, 1.62, 5.21], [4.49, 4.18, 5.21], [1.92, 4.86, 6.28], [2.84, 2.3, 6.28], [4.3, 0.58, 7.62], [0.47, 3.15, 7.62], [2.12, 1.25, 8.69], [2.65, 3.81, 8.7], [0.46, 4.5, 9.75], [4.31, 1.92, 9.76], [2.85, 0.2, 11.09], [1.92, 2.79, 11.1], [4.49, 3.43, 12.21], [0.26, 0.89, 12.18], [1.94, 4.12, 13.26], [2.81, 1.55, 13.17], [4.32, 4.98, 14.64], [0.48, 2.45, 14.6], [2.15, 0.54, 15.62], [2.72, 2.98, 15.7], [0.52, 3.9, 16.73], [1.94, 1.39, 18.04], [2.88, 3.94, 18.08], [0.22, 3.13, 19.12], [4.46, 0.68, 19.3], [2.77, 2.55, 20.26], [1.9, 5.09, 20.19], [0.43, 1.64, 21.56], [4.29, 4.23, 21.57], [2.64, 0.96, 22.61], [2.1, 3.53, 22.63], [4.29, 2.87, 23.7], [0.46, 0.29, 23.69], [1.92, 1.99, 25.03], [2.83, 4.57, 25.04], [4.49, 1.31, 26.09], [0.26, 3.88, 26.09], [2.84, 3.2, 27.16], [1.91, 0.63, 27.16], [0.46, 2.34, 28.51], [4.3, 4.9, 28.51], [2.11, 4.22, 29.58], [2.64, 1.65, 29.58], [4.3, 3.54, 30.63], [0.46, 0.98, 30.63], [1.92, 2.67, 32.0], [2.84, 0.1, 32.0], [0.46, 5.22, 2.79], [4.3, 7.79, 2.79], [2.84, 6.08, 4.15], [1.92, 8.65, 4.15], [0.27, 6.75, 5.21], [4.49, 9.32, 5.21], [1.92, 9.99, 6.28], [2.84, 7.43, 6.28], [4.3, 5.71, 7.63], [0.47, 8.28, 7.62], [2.12, 6.38, 8.7], [2.65, 8.94, 8.69], [0.46, 9.62, 9.76], [4.31, 7.05, 9.76], [2.86, 5.34, 11.12], [1.92, 7.9, 11.11], [4.51, 8.55, 12.17], [0.29, 6.01, 12.18], [1.92, 9.26, 13.23], [2.86, 6.69, 13.25], [4.29, 10.08, 14.55], [0.48, 7.55, 14.6], [2.17, 5.62, 15.66], [2.62, 8.21, 15.63], [4.31, 6.61, 16.74], [0.52, 9.04, 16.73], [1.88, 6.5, 18.04], [2.86, 9.07, 18.04], [0.26, 8.26, 19.16], [4.51, 5.74, 19.13], [2.87, 7.65, 20.16], [1.9, 10.2, 20.18], [0.46, 6.77, 21.55], [4.31, 9.33, 21.54], [2.64, 6.1, 22.6], [2.11, 8.66, 22.6], [4.29, 7.98, 23.68], [0.46, 5.42, 23.68], [1.92, 7.12, 25.03], [2.83, 9.69, 25.03], [4.49, 6.44, 26.09], [0.26, 9.01, 26.09], [2.84, 8.33, 27.16], [1.91, 5.77, 27.16], [0.46, 7.47, 28.51], [4.3, 10.03, 28.51], [2.11, 9.35, 29.58], [2.64, 6.78, 29.58], [4.3, 8.67, 30.63], [0.46, 6.11, 30.63], [1.92, 7.8, 32.0], [2.84, 5.23, 32.0], [5.22, 5.22, 2.79], [9.06, 7.79, 2.79], [7.6, 6.08, 4.15], [6.68, 8.65, 4.15], [5.03, 6.75, 5.21], [9.25, 9.32, 5.21], [6.68, 9.99, 6.28], [7.6, 7.43, 6.28], [9.06, 5.71, 7.62], [5.23, 8.27, 7.62], [6.88, 6.37, 8.7], [7.41, 8.94, 8.69], [5.22, 9.62, 9.75], [9.07, 7.05, 9.76], [7.6, 5.34, 11.12], [6.69, 7.89, 11.09], [9.26, 8.58, 12.17], [5.04, 5.99, 12.2], [6.72, 9.24, 13.17], [7.6, 6.69, 13.26], [9.06, 10.12, 14.59], [5.23, 7.61, 14.63], [6.92, 5.55, 15.62], [7.3, 8.2, 15.69], [9.02, 6.5, 16.73], [4.74, 10.73, 16.89], [6.66, 6.48, 18.02], [7.54, 9.16, 18.02], [5.03, 8.36, 18.98], [9.28, 5.7, 19.14], [7.58, 7.65, 20.16], [6.66, 10.25, 20.21], [5.22, 6.79, 21.52], [9.05, 9.33, 21.54], [7.4, 6.1, 22.6], [6.86, 8.66, 22.6], [9.04, 7.99, 23.68], [5.22, 5.44, 23.68], [6.68, 7.13, 25.03], [7.59, 9.69, 25.03], [9.25, 6.44, 26.09], [5.02, 9.01, 26.09], [7.6, 8.33, 27.16], [6.67, 5.77, 27.16], [5.22, 7.47, 28.51], [9.06, 10.03, 28.51], [6.87, 9.35, 29.58], [7.4, 6.78, 29.58], [9.06, 8.67, 30.63], [5.22, 6.11, 30.63], [6.68, 7.8, 32.0], [7.6, 5.23, 32.0], [5.22, 10.35, 2.79], [9.06, 12.92, 2.79], [7.6, 11.21, 4.15], [6.68, 13.78, 4.15], [5.03, 11.88, 5.21], [9.25, 14.44, 5.21], [6.68, 15.12, 6.28], [7.6, 12.56, 6.28], [9.06, 10.84, 7.62], [5.23, 13.41, 7.63], [6.88, 11.51, 8.69], [7.41, 14.07, 8.7], [5.22, 14.74, 9.77], [9.07, 12.19, 9.76], [7.62, 10.48, 11.09], [6.68, 13.03, 11.11], [9.25, 13.71, 12.19], [5.04, 11.13, 12.18], [6.67, 14.35, 13.26], [7.6, 11.81, 13.24], [9.07, 15.26, 14.6], [5.2, 12.6, 14.67], [6.92, 10.7, 15.61], [7.38, 13.28, 15.65], [9.02, 11.59, 16.73], [5.24, 14.1, 16.77], [6.65, 11.71, 18.1], [7.65, 14.2, 18.05], [4.98, 13.43, 19.22], [9.26, 10.83, 19.15], [7.61, 12.78, 20.21], [6.67, 15.33, 20.17], [5.21, 11.94, 21.61], [9.06, 14.47, 21.56], [7.4, 11.23, 22.62], [6.87, 13.8, 22.61], [9.06, 13.12, 23.68], [5.21, 10.55, 23.69], [6.68, 12.26, 25.03], [7.59, 14.82, 25.03], [9.25, 11.57, 26.09], [5.02, 14.14, 26.09], [7.6, 13.46, 27.16], [6.67, 10.9, 27.16], [5.22, 12.6, 28.51], [9.06, 15.16, 28.51], [6.87, 14.48, 29.58], [7.4, 11.91, 29.58], [9.06, 13.8, 30.63], [5.22, 11.24, 30.63], [6.68, 12.93, 32.0], [7.6, 10.36, 32.0]]}, "run_times": ["search for forms and paths on the learned potential PET-MAD (399 atoms): 3,129 s on 16 vCPUs (AMD EPYC).", "r²SCAN relaxations of forms, paths and saddles in the DFT code, 14 runs (399 atoms): 170 to 1,062 s each on 16 vCPUs (AMD EPYC, Intel Xeon).", "search for forms and paths on the learned potential PET-MAD, 8 runs (269 to 399 atoms): 2 to 1,234 s each on 8 vCPUs (AMD EPYC, Intel Xeon).", "r²SCAN single point, with a search for lower electronic states, in the DFT code, 7 runs (399 atoms): 17 to 26 s each on one H200.", "HSE06 stresses of the perfect crystal, for its lattice, in the DFT code (10 atoms): 20 s on 16 vCPUs (AMD EPYC).", "HSE06 single point, with a search for lower electronic states, in the DFT code, 8 runs (269 to 400 atoms): 27 to 58 s each on one H200.", "r²SCAN electronic permittivity of the perfect crystal (10 atoms): 19 s on 16 vCPUs (AMD EPYC).", "DD-PBE0 stresses of the perfect crystal, for its lattice, in the DFT code (10 atoms): 20 s on 16 vCPUs (AMD EPYC).", "DD-PBE0 single point, with a search for lower electronic states, in the DFT code, 8 runs (269 to 400 atoms): 35 to 86 s each on one H200.", "PBEsol stresses of the perfect crystal, for its lattice, in the DFT code (10 atoms): 5 s on 16 vCPUs (AMD EPYC).", "PBEsol single point, with a search for lower electronic states, in the DFT code, 4 runs (399 atoms): 14 to 23 s each on one H200.", "r²SCAN single point, with a search for lower electronic states, in the DFT code (400 atoms): 360 s on 16 vCPUs (AMD EPYC).", "PBEsol single point, with a search for lower electronic states, in the DFT code (400 atoms): 411 s on 16 vCPUs (AMD EPYC).", "r²SCAN band edges of the perfect crystal (10 atoms): 4 s on 16 vCPUs (AMD EPYC).", "HSE06 band edges of the perfect crystal (10 atoms): 11 s on 16 vCPUs (AMD EPYC).", "DD-PBE0 band edges of the perfect crystal (10 atoms): 11 s on 16 vCPUs (AMD EPYC).", "PBEsol band edges of the perfect crystal (10 atoms): 4 s on 16 vCPUs (AMD EPYC).", "r²SCAN relaxations of forms, paths and saddles in the DFT code, 4 runs (269 atoms): 133 to 942 s each on 8 vCPUs (AMD EPYC, Intel Xeon).", "r²SCAN single point, with a search for lower electronic states, in the DFT code, 3 runs (269 to 270 atoms): 257 to 353 s each on 8 vCPUs (AMD EPYC).", "PBEsol single point, with a search for lower electronic states, in the DFT code, 3 runs (269 to 270 atoms): 209 to 292 s each on 8 vCPUs (AMD EPYC)."]}